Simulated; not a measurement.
{"formula": "Cs2NaCmCl6", "space_group": "Fm-3m", "property": "effective masses", "method": {"name": "r²SCAN+rVV10 without spin–orbit coupling or phonons, as the bare bands' conductivity masses, averaged over each edge's carriers at 300 K", "program": "The DFT code and BoltzTraP2 26.3.1"}, "notes": ["The distance to the next band is the least at one k-point, among the states within 0.1 eV of the edge.", "A density-of-states mass is that of one band with both spins which would hold as many carriers.", "Spin–orbit coupling splits a degenerate valence top, and in our tests on nine cubic crystals made the holes' density-of-states mass 1.8 times lighter.", "The moments are held in their order, which a real crystal may have lost at 300 K. Another order, even of nearly the same energy, can halve or double a heavy mass.", "Values are capped at 50 mₑ. A heavier mass is only rough, and the interpolation's noise can make it far too light.", "In reality an actinide's 5f bands are much changed by spin–orbit coupling and by correlation, which are left out, so the figures for any edge that is made of them are only a rough guide.", "The remaining notes are on the crystal's structure and ground state.", "Nearly all the compounds of Cm from which the hull is built are copies of like elements' compounds, so a missing competing phase is likelier than usual.", "The gap of a halide in r²SCAN+rVV10 is typically 25 to 35% too narrow, by our tests.", "With spin–orbit coupling a gap in r²SCAN+rVV10 is usually too narrow, so it needn't be nearer the real one than the gap without.", "r²SCAN+rVV10 can choose the wrong magnetic order, or give one to a crystal that really has none."], "caution": "Some of these results are doubtful; see the notes after them.", "values": {"electron_mass_mₑ": "over 50", "electron_density_of_states_mass_mₑ": 20, "effective_density_of_conduction_states_at_300_K_per_cm3": 2.3e+21, "conduction_bottom_at": "Γ", "distance_to_the_next_conduction_band_of_its_spin_eV": 0.15, "distance_to_the_conduction_bottom_of_the_other_spin_eV": 1.04, "hole_mass_mₑ": 4.2, "hole_density_of_states_mass_mₑ": 6.6, "effective_density_of_valence_states_at_300_K_per_cm3": 4.3e+20, "valence_top_at": "Γ", "distance_to_the_next_valence_band_of_its_spin_eV": 0.0, "distance_to_the_valence_top_of_the_other_spin_eV": 0.54}, "structure": {"cell": {"a": 10.753}, "sites": [["Cs", "8c", 0.25, 0.25, 0.25], ["Na", "4a", 0, 0, 0], ["Cm", "4b", 0.5, 0.5, 0.5], ["Cl", "24e", 0.2507, 0, 0]], "relaxed_in": "r²SCAN+rVV10", "starting_structure": "a guess, made by putting other elements into another crystal's structure, with its cell estimated from like compounds, by learned potentials and a fit to DFT's volumes"}, "ground_state": {"method": "r²SCAN+rVV10", "program": "dft", "energy_above_hull_meV_per_atom": 0, "magnetic_order": "ferromagnetic", "kind_of_order_is_decided_in_this_method": false}, "notes_on_the_results": {"notes": ["Electrons, whose edge lies at Γ: 1600 mₑ in all directions. Their density-of-states mass, that of one band with both spins which would hold as many carriers as all their valleys do, is 20.5 mₑ. At the edge's own wavevector, the next band of its spin lies 0.18 eV higher. Among the states within 0.1 eV of the edge, that vertical distance falls to about 0.15 eV. The other spin's edge lies about 1.04 eV higher.", "Three bands of one spin meet at the valence top, to within 5 meV.", "HSE06 puts a band edge in another valley, so the masses may differ from these.", "HSE06 puts the conduction bottom in the other spin, so the electrons' masses may differ from these.", "The remaining notes are on the crystal's structure and ground state.", "The magnetic order is undecided, since the lowest states are too close to rank with confidence. The spins lie 7.6 Å or more apart and hardly couple, so they would be paramagnetic at all but the lowest temperatures."], "on_the_method": {"known_error": "We have no test on magnets or on bands as narrow as its electrons' and holes', whose masses depend strongly on the functional, and whose real carriers often hop as small polarons."}}, "run_times": {"this_property": ["r²SCAN+rVV10 single point with band energies, 5 runs (10 atoms, 128 k-points, spin-polarised): from 13 s (bands at 16 k-points) to 41 s (bands at 320 k-points) on 16 vCPUs, summing to 2.3 min.", "BoltzTraP2, band interpolation and Boltzmann transport (10 atoms, 11 bands, 163 irreducible k-points): 5 s on 4 vCPUs (AMD EPYC).", "Together these used 37 vCPU-minutes."]}}